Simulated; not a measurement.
{"formula": "Ra3IrO6", "space_group": "C2/m", "property": "magnetic ground state among collinear orders", "method": {"name": "r²SCAN", "program": "dft", "known_error": "On insulators without a U in our tests, it told rightly whether a magnet has a net moment or is an antiferromagnet in 124 of 135, missed measured ordered moments by 0.4 μB on average, and gave an order to 9 of 22 that really have none."}, "notes": ["The moments are spins alone, and a site's is that within a sphere whose radius is about 0.4 of its atom's shortest bond. That holds only a third to three quarters of a 4d or 5d ion's spin.", "A label such as O1 counts that element's sites, in the structure's order.", "The values with spin–orbit coupling rest on a further run, with no atom moved and the spins started along c. All the others leave it out.", "Nearly all the compounds of Ra from which the hull is built are copies of like elements' compounds, so a missing competing phase is likelier than usual.", "With spin–orbit coupling a gap in r²SCAN is usually too narrow, so it needn't be nearer the real one than the gap without.", "The magnetic orders were compared without spin–orbit coupling, which is strong on Ir, and can change which is lowest."], "caution": "Some of these results are doubtful; see the notes after them.", "structure": {"cell": {"a": 10.723, "b": 6.188, "c": 6.48, "beta": 123.48}, "sites": [["Ra", "2a", 0, 0, 0], ["Ra", "4i", 0.2408, 0, 0.7281], ["Ir", "2d", 0, 0.5, 0.5], ["O", "4i", 0.2947, 0, 0.2165], ["O", "8j", 0.0492, 0.2787, 0.3439]], "relaxed_in": "r²SCAN", "starting_structure": "a guess, made by putting other elements into another crystal's structure, with its cell estimated from like compounds, by learned potentials and a fit to DFT's volumes"}, "values": {"magnetic_order": "antiferromagnetic", "kind_of_order_is_decided_in_this_method": true, "net_moment_μB_per_formula_unit": 0.0, "site_moments_μB": {"Ir": [1.19, -1.19], "O1": [0.18, -0.18], "O2": [0.15, -0.15]}, "with_spin_orbit": {"sizes_of_spin_moments_μB": {"Ir": 1.13, "O": 0.15}}, "without_it_on_the_same_k_points": {"sizes_of_spin_moments_μB": {"Ir": 1.19, "O": 0.16}}, "list_of_orders": [{"order": "the ground state's order (spins opposed in 2/3 of the Ir–Ir pairs at 6.19 Å and 2/3 at 6.48 Å)", "energy_meV_per_magnetic_atom": -31}, {"order": "spins opposed in 2/3 of the Ir–Ir pairs at 6.19 Å and 1/3 at 6.48 Å", "energy_meV_per_magnetic_atom": -28}, {"order": "spins opposed in none of the Ir–Ir pairs at 6.19 Å and all at 6.48 Å", "energy_meV_per_magnetic_atom": -15.8}, {"order": "parallel spins", "energy_meV_per_magnetic_atom": 0}]}, "ground_state": {"method": "r²SCAN", "program": "dft", "energy_above_hull_meV_per_atom": 0}, "notes_on_the_results": {"notes": ["By their coarse meshes of k-points, the list's energies can be several meV off.", "Spins are opposed in 2/3 of the Ir–Ir pairs at 6.19 Å and in 2/3 at 6.48 Å. The spins form alternating (100) layers, 4.5 Å apart. With its spins parallel, the net moment is 3.00 μB per formula unit, which counts the spin outside the spheres too.", "This is the lowest state found from seven collinear starts. The list's distances and energies, per Ir, are from rougher runs with fewer k-points, on the structure relaxed from parallel spins. With the full k-points, and relaxed only where that promised a gain, this state lies 31 meV per Ir below parallel spins. Relaxing this order promised next to no gain, so its structure is the one to which the parallel start relaxed. The list leaves out the state without moments, which lies at +683.", "Without a U, the gap in r²SCAN of a compound with moments on an open d shell can be several times too narrow."]}}